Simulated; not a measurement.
{"material": "F-43m AlAs(110) on R-3m NiBr₂(0001)", "family": "junctions of semiconductors and insulators", "design": {"substrate": "NiBr2", "film": "AlAs", "fit": 1}, "method": "One abrupt interface between two stoichiometric slabs in vacuum, at 0 K, with the film strained to the substrate. Indices are on the axes of each space group's standard setting. Each crystal was relaxed beforehand in r²SCAN+rVV10 in VASP. The learned potential PET-MAD ranked its faces and endings, and with D3 chose the arrangement, and but for magnetic metals and some other magnets set the film's thinning and inner displacements and each slab's far face, which DFT holds as they are. r²SCAN+rVV10 in our DFT code (PAW, 480 eV, dipole correction) relaxed up to 6 Å on each side of the interface, and the same atoms of each slab alone, for up to three pairs of endings. The values are those of the pair with the highest work of separation less the cost of its two cuts, which is the potential's less what the bare slabs gain in DFT. Band edges are those of the unstrained bulk crystals in HSE06, plus any spin–orbit shift from r²SCAN in VASP, lined up by the atoms' potentials in each slab's middle, and followed to the interface along any field there.", "check_against_measurements": {"summary": "The valence offsets were compared with published measurements on 103 pairs, whatever face was measured, and the conduction offsets on 40, many of them derived from measured gaps. They were 0.91 and 0.93 eV off (root mean square). Half of the valence offsets were within 0.38 eV, but 19 missed by over 1 eV, and the worst by 3.9 eV. Sorted afterwards, those with a face that is said to be made neutral by a partly filled plane, or with a warning of a field, did no better than predicting no change, and those with a gap of over 6 eV were about 1.2 eV off. The work and the dipole are unchecked. About a fifth of the library was added after this comparison: most of its magnets, ordered alloys and semimetals, every crystal of over 24 atoms, and those with Pr, Nd or a noble gas.", "properties": {"valence offset": {"bar": "missed, with a mean error in a change of 0.92 eV, against a bar of 0.35 and 1.76 for predicting no change", "least_change_taken_as_resolved": "0.95 eV"}, "conduction offset": {"bar": "missed, with a mean error in a change of 0.70 eV, against a bar of 0.35 and 1.42 for predicting no change", "least_change_taken_as_resolved": "0.95 eV"}}}, "known_limit": "Our DFT code often warns that a k-mesh, which is shifted off Γ, lacks the crystal's symmetry. For 107 bulk crystals with that warning, the HSE06 gaps were within 0.1 eV of VASP's. Its effect on the slabs is untested.", "warnings": ["HSE06 can miss a magnet's gap by over 1 eV. It makes those of iron(III)'s and chromium(III)'s oxides too wide, and those of manganese(II)'s compounds too narrow.", "Nothing tests how far the two crystals would react in time, or whether this interface could be grown. Other faces, endings or oxygen contents can give very different values."], "substrate": {"formula": "NiBr2", "space_group": "R-3m", "lattice_lengths_A": [3.643, 3.643, 18.213], "face": "(0001)", "cells_in_the_ending": 1, "outer_planes_before_relaxing": "Br, Ni at 1.4 Å, Br at 2.8 Å", "on_the_relaxed_bare_face": "each element's outermost atom lies at a depth of 0.0 Å for Br and 1.4 Å for Ni", "hse06_gap_eV": 3.28, "r2scan_rvv10_gap_without_spin_orbit_coupling_eV": 1.82, "spin_orbit_coupling_included": true, "bare_ionisation_energy_eV": 7.15, "bare_electron_affinity_eV": 3.87}, "film": {"formula": "AlAs", "space_group": "F-43m", "lattice_lengths_A": [5.667, 5.667, 5.667], "face": "(110)", "cells_in_the_ending": 1, "outer_planes_before_relaxing": "AlAs, AlAs at 2.0 Å", "on_the_relaxed_bare_face": "each element's outermost atom lies at a depth of 0.0 Å for As and 0.7 Å for Al", "note": "The lattice lengths are the unstrained crystal's, and the bare levels the strained film's.", "hse06_gap_eV": 1.98, "r2scan_rvv10_gap_without_spin_orbit_coupling_eV": 1.76, "spin_orbit_coupling_included": true, "bare_ionisation_energy_eV": 5.77, "bare_electron_affinity_eV": 3.79}, "fit": "6 cells of AlAs(110) on 12 of NiBr₂(0001), with [001] along [1-210], in 137.9 Å² and 216 atoms; the film is strained by +5.0% and −3.6% in the plane and +0.6% along its normal", "values": {"valence_offset_eV": 1.37, "conduction_offset_eV": 0.07, "work_of_separation_J_per_m2": 0.18, "shortest_distance_across_A": 3.64, "interface_dipole_eV": -0.01, "alignment": "between types I and II, as the two conduction edges are nearly level"}, "standard_errors": {}, "definitions": {"valence_offset_eV": "The film's valence edge less the substrate's.", "conduction_offset_eV": "The film's conduction edge less the substrate's.", "work_of_separation_J_per_m2": "The energy to part the interface into two relaxed slabs, with the film still strained.", "shortest_distance_across_A": "The shortest distance between an atom of the substrate and one of the film.", "interface_dipole_eV": "How far joining raises the film's levels against the substrate's, from where a common vacuum level puts them."}, "search": ["the learned potential PET-MAD, with D3's dispersion, relaxed 32 placings, and has a work of separation of 0.17 J/m² for this one", "NiBr₂ ends, before relaxing and in one cell of its face, in Br, Ni at 1.4 Å, Br at 2.8 Å", "AlAs ends, before relaxing and in one cell of its face, in AlAs, AlAs at 2.0 Å", "the potential has no spin, and was given Mg in place of Ni", "in the search, magnetic NiBr₂ kept its bulk's structure throughout"], "other_endings": [], "bonding": "shortest distance across 3.64 Å (As–Br, the film's atom first); contacts within 1.17 times their covalent radii and 0.7 Å of both atoms' shortest: none", "magnetism": ["bulk NiBr₂ is antiferromagnetic, with 1.5 µB on Ni, which came lowest from 4 collinear starts in VASP's r²SCAN before it was relaxed, by 5 meV for each magnetic atom; longer and non-collinear orders weren't tried, and the real crystal's may differ", "in our DFT code's spheres, which differ from VASP's, its magnetic atoms nearest the interface have 1.5 µB on Ni, against 1.5 µB on Ni at the bare face; inside the slab they have 1.5 µB on Ni", "NiBr₂'s cells are counted as magnetic ones, and its slab's moments needn't cancel", "NiBr₂'s spin–orbit shifts are for one arbitrary direction of its spins", "with spins started as in the bulk, the joined cell has 24.0 µB, and its parts 24.0"], "moments_of_the_structures_atoms_bohr_magnetons": [0.17, 1.54, 0.17, -0.17, -1.53, -0.17, 0.17, 1.53, 0.18, 0.17, 1.54, 0.17, -0.17, -1.53, -0.17, 0.17, 1.53, 0.17, 0.17, 1.54, 0.17, -0.17, -1.53, -0.17, 0.17, 1.53, 0.18, 0.17, 1.54, 0.17, -0.17, -1.53, -0.17, 0.17, 1.53, 0.17, 0.17, 1.54, 0.17, -0.17, -1.53, -0.17, 0.17, 1.53, 0.17, 0.17, 1.54, 0.17, -0.17, -1.53, -0.17, 0.17, 1.53, 0.18, 0.17, 1.54, 0.17, -0.17, -1.53, -0.17, 0.17, 1.53, 0.17, 0.17, 1.54, 0.17, -0.17, -1.53, -0.17, 0.17, 1.53, 0.17, 0.17, 1.54, 0.17, -0.17, -1.53, -0.17, 0.17, 1.53, 0.17, 0.17, 1.54, 0.17, -0.17, -1.53, -0.17, 0.17, 1.53, 0.17, 0.17, 1.54, 0.17, -0.17, -1.53, -0.17, 0.17, 1.53, 0.17, 0.17, 1.54, 0.17, -0.17, -1.53, -0.17, 0.17, 1.53, 0.17, 0.0, 0.0, 0.0, 0.0, -0.0, 0.0, 0.0, 0.0, 0.0, 0.0, 0.0, 0.0, 0.0, 0.0, 0.0, 0.0, 0.0, 0.0, 0.0, 0.0, 0.0, 0.0, -0.0, 0.0, 0.0, 0.0, 0.0, 0.0, 0.0, 0.0, 0.0, 0.0, 0.0, 0.0, 0.0, 0.0, -0.0, 0.0, 0.0, 0.0, -0.0, 0.0, 0.0, 0.0, 0.0, 0.0, 0.0, 0.0, 0.0, 0.0, 0.0, 0.0, 0.0, 0.0, 0.0, 0.0, 0.0, 0.0, 0.0, 0.0, 0.0, 0.0, 0.0, 0.0, 0.0, 0.0, 0.0, 0.0, 0.0, 0.0, 0.0, 0.0, -0.0, 0.0, 0.0, 0.0, -0.0, 0.0, 0.0, 0.0, 0.0, 0.0, 0.0, 0.0, 0.0, 0.0, 0.0, 0.0, 0.0, 0.0, 0.0, 0.0, 0.0, 0.0, -0.0, 0.0, 0.0, 0.0, 0.0, 0.0, 0.0, 0.0, 0.0, 0.0, 0.0, 0.0, 0.0, 0.0], "structure": {"cell_A": [[-5.464, -9.464, 0.0], [10.929, -6.31, 0.0], [0.0, 0.0, 50.4]], "symbols": "Br Ni Br Br Ni Br Br Ni Br Br Ni Br Br Ni Br Br Ni Br Br Ni Br Br Ni Br Br Ni Br Br Ni Br Br Ni Br Br Ni Br Br Ni Br Br Ni Br Br Ni Br Br Ni Br Br Ni Br Br Ni Br Br Ni Br Br Ni Br Br Ni Br Br Ni Br Br Ni Br Br Ni Br Br Ni Br Br Ni Br Br Ni Br Br Ni Br Br Ni Br Br Ni Br Br Ni Br Br Ni Br Br Ni Br Br Ni Br Br Ni Br Br Ni Br Al As Al As Al As Al As Al As Al As Al As Al As Al As Al As Al As Al As Al As Al As Al As Al As Al As Al As Al As Al As Al As Al As Al As Al As Al As Al As Al As Al As Al As Al As Al As Al As Al As Al As Al As Al As Al As Al As Al As Al As Al As Al As Al As Al As Al As Al As Al As Al As Al As Al As Al As Al As Al As Al As", "substrate_atoms": 108, "positions_from_the_learned_potential_A": [[-1.82, -9.46, 7.69], [0.0, -8.41, 9.11], [-1.82, -7.36, 10.53], [0.0, -8.41, 13.77], [-1.82, -7.36, 15.18], [-1.82, -9.46, 16.6], [-1.82, -7.36, 19.84], [-1.82, -9.46, 21.26], [-0.0, -8.41, 22.67], [-3.64, -6.31, 7.69], [-1.82, -5.26, 9.11], [7.29, -10.52, 10.53], [-1.82, -5.26, 13.77], [7.29, -10.52, 15.18], [-3.64, -6.31, 16.6], [7.29, -10.52, 19.84], [7.29, -12.62, 21.26], [-1.82, -5.26, 22.67], [3.64, -12.62, 7.69], [5.46, -11.57, 9.11], [3.64, -10.52, 10.53], [5.46, -11.57, 13.77], [3.64, -10.52, 15.18], [3.64, -12.62, 16.6], [3.64, -10.52, 19.84], [3.64, -12.62, 21.26], [5.46, -11.57, 22.67], [1.82, -9.46, 7.69], [3.64, -8.41, 9.11], [1.82, -7.36, 10.53], [3.64, -8.41, 13.77], [1.82, -7.36, 15.18], [1.82, -9.46, 16.6], [1.82, -7.36, 19.84], [1.82, -9.46, 21.26], [3.64, -8.41, 22.67], [0.0, -6.31, 7.69], [1.82, -5.26, 9.11], [0.0, -4.21, 10.53], [1.82, -5.26, 13.77], [0.0, -4.21, 15.18], [0.0, -6.31, 16.6], [0.0, -4.21, 19.84], [-0.0, -6.31, 21.26], [1.82, -5.26, 22.67], [-1.82, -3.15, 7.69], [0.0, -2.1, 9.11], [9.11, -7.36, 10.53], [0.0, -2.1, 13.77], [9.11, -7.36, 15.18], [-1.82, -3.15, 16.6], [9.11, -7.36, 19.84], [9.11, -9.46, 21.26], [-0.0, -2.1, 22.67], [5.46, -9.46, 7.69], [7.29, -8.41, 9.11], [5.46, -7.36, 10.53], [7.29, -8.41, 13.77], [5.46, -7.36, 15.18], [5.46, -9.46, 16.6], [5.46, -7.36, 19.84], [5.46, -9.46, 21.26], [7.29, -8.41, 22.67], [3.64, -6.31, 7.69], [5.46, -5.26, 9.11], [3.64, -4.21, 10.53], [5.46, -5.26, 13.77], [3.64, -4.21, 15.18], [3.64, -6.31, 16.6], [3.64, -4.21, 19.84], [3.64, -6.31, 21.26], [5.46, -5.26, 22.67], [1.82, -3.15, 7.69], [-1.82, -11.57, 9.11], [-3.64, -10.52, 10.53], [-1.82, -11.57, 13.77], [-3.64, -10.52, 15.18], [1.82, -3.15, 16.6], [-3.64, -10.52, 19.84], [1.82, -3.15, 21.26], [3.64, -2.1, 22.67], [-5.46, -9.46, 7.69], [-3.64, -8.41, 9.11], [5.46, -13.67, 10.53], [-3.64, -8.41, 13.77], [5.46, -13.67, 15.18], [-5.46, -9.46, 16.6], [5.46, -13.67, 19.84], [0.0, 0.0, 21.26], [-3.64, -8.41, 22.67], [7.29, -6.31, 7.69], [3.64, -14.72, 9.11], [1.82, -13.67, 10.53], [3.64, -14.72, 13.77], [1.82, -13.67, 15.18], [7.29, -6.31, 16.6], [1.82, -13.67, 19.84], [7.29, -6.31, 21.26], [9.11, -5.26, 22.67], [0.0, -12.62, 7.69], [1.82, -11.57, 9.11], [0.0, -10.52, 10.53], [1.82, -11.57, 13.77], [0.0, -10.52, 15.18], [0.0, -12.62, 16.6], [-0.0, -10.52, 19.84], [5.46, -3.15, 21.26], [1.82, -11.57, 22.67], [8.04, -9.01, 42.05], [-3.25, -7.53, 42.71], [-2.64, -6.49, 40.57], [7.13, -10.6, 40.46], [7.85, -9.37, 38.45], [-3.32, -7.67, 38.49], [-2.63, -6.49, 36.45], [7.14, -10.59, 36.45], [7.84, -9.38, 34.44], [-3.33, -7.7, 34.44], [-2.63, -6.49, 32.42], [7.14, -10.59, 32.42], [7.85, -9.36, 30.43], [-3.32, -7.68, 30.39], [-2.64, -6.49, 28.32], [7.13, -10.59, 28.41], [8.04, -9.0, 26.83], [-3.24, -7.51, 26.18], [5.31, -13.74, 42.05], [-0.52, -2.8, 42.71], [0.09, -1.76, 40.57], [9.87, -5.86, 40.46], [5.11, -14.1, 38.45], [-0.59, -2.94, 38.49], [0.1, -1.76, 36.45], [9.87, -5.86, 36.45], [5.11, -14.11, 34.44], [-0.6, -2.97, 34.44], [0.1, -1.76, 32.42], [9.87, -5.86, 32.42], [5.11, -14.1, 30.42], [-0.59, -2.94, 30.39], [0.09, -1.76, 28.32], [9.87, -5.86, 28.4], [5.31, -13.73, 26.82], [-0.52, -2.81, 26.2], [0.76, -4.8, 42.05], [0.39, -9.63, 42.71], [1.0, -8.6, 40.57], [-0.15, -6.39, 40.46], [0.56, -5.16, 38.45], [0.32, -9.78, 38.49], [1.01, -8.59, 36.45], [-0.14, -6.39, 36.45], [0.55, -5.18, 34.44], [0.31, -9.8, 34.44], [1.01, -8.59, 32.42], [-0.14, -6.39, 32.42], [0.56, -5.16, 30.43], [0.32, -9.78, 30.39], [1.0, -8.6, 28.31], [-0.14, -6.39, 28.41], [0.76, -4.8, 26.83], [0.4, -9.64, 26.18], [-1.98, -9.53, 42.05], [3.13, -4.9, 42.71], [3.74, -3.86, 40.57], [2.58, -1.66, 40.46], [-2.17, -9.89, 38.45], [3.06, -5.04, 38.49], [3.74, -3.86, 36.45], [2.59, -1.65, 36.45], [-2.18, -9.91, 34.44], [3.04, -5.07, 34.44], [3.74, -3.86, 32.42], [2.59, -1.65, 32.42], [-2.17, -9.89, 30.42], [3.06, -5.05, 30.39], [3.73, -3.86, 28.31], [2.58, -1.65, 28.4], [-1.98, -9.53, 26.82], [3.14, -4.89, 26.17], [4.4, -6.9, 42.05], [4.04, -11.74, 42.71], [4.65, -10.7, 40.57], [3.49, -8.49, 40.46], [4.2, -7.26, 38.45], [3.97, -11.88, 38.49], [4.65, -10.7, 36.45], [3.5, -8.49, 36.45], [4.2, -7.28, 34.44], [3.95, -11.91, 34.44], [4.65, -10.7, 32.42], [3.5, -8.49, 32.42], [4.21, -7.26, 30.42], [3.97, -11.88, 30.39], [4.64, -10.7, 28.31], [3.5, -8.48, 28.4], [4.4, -6.9, 26.81], [4.03, -11.73, 26.17], [1.67, -11.63, 42.05], [6.77, -7.0, 42.71], [7.38, -5.97, 40.57], [6.22, -3.76, 40.46], [1.47, -12.0, 38.45], [6.7, -7.15, 38.49], [7.38, -5.96, 36.45], [6.23, -3.76, 36.45], [1.47, -12.01, 34.44], [6.69, -7.17, 34.44], [7.38, -5.96, 32.42], [6.23, -3.76, 32.42], [1.47, -11.99, 30.43], [6.7, -7.15, 30.39], [7.38, -5.97, 28.31], [6.22, -3.76, 28.42], [1.66, -11.64, 26.84], [6.78, -7.0, 26.16]], "relaxed_positions_A": [[-1.82, -9.46, 7.69], [0.0, -8.41, 9.11], [-1.82, -7.36, 10.53], [0.0, -8.41, 13.77], [-1.82, -7.36, 15.18], [-1.82, -9.46, 16.6], [-1.82, -7.36, 19.83], [-1.82, -9.47, 21.25], [-0.01, -8.4, 22.67], [-3.64, -6.31, 7.69], [-1.82, -5.26, 9.11], [7.29, -10.52, 10.53], [-1.82, -5.26, 13.77], [7.29, -10.52, 15.18], [-3.64, -6.31, 16.6], [7.28, -10.52, 19.84], [7.29, -12.62, 21.25], [-1.82, -5.26, 22.68], [3.64, -12.62, 7.69], [5.46, -11.57, 9.11], [3.64, -10.52, 10.53], [5.46, -11.57, 13.77], [3.64, -10.52, 15.18], [3.64, -12.62, 16.6], [3.64, -10.51, 19.85], [3.65, -12.62, 21.27], [5.48, -11.57, 22.68], [1.82, -9.46, 7.69], [3.64, -8.41, 9.11], [1.82, -7.36, 10.53], [3.64, -8.41, 13.77], [1.82, -7.36, 15.18], [1.82, -9.46, 16.6], [1.83, -7.36, 19.84], [1.82, -9.46, 21.27], [3.65, -8.41, 22.7], [0.0, -6.31, 7.69], [1.82, -5.26, 9.11], [0.0, -4.21, 10.53], [1.82, -5.26, 13.77], [0.0, -4.21, 15.18], [0.0, -6.31, 16.6], [0.0, -4.21, 19.83], [-0.0, -6.31, 21.25], [1.81, -5.26, 22.67], [-1.82, -3.15, 7.69], [0.0, -2.1, 9.11], [9.11, -7.36, 10.53], [0.0, -2.1, 13.77], [9.11, -7.36, 15.18], [-1.82, -3.15, 16.6], [9.1, -7.36, 19.84], [9.11, -9.47, 21.25], [0.0, -2.1, 22.66], [5.46, -9.46, 7.69], [7.29, -8.41, 9.11], [5.46, -7.36, 10.53], [7.29, -8.41, 13.77], [5.46, -7.36, 15.18], [5.46, -9.46, 16.6], [5.46, -7.36, 19.85], [5.47, -9.47, 21.26], [7.29, -8.42, 22.68], [3.64, -6.31, 7.69], [5.46, -5.26, 9.11], [3.64, -4.21, 10.53], [5.46, -5.26, 13.77], [3.64, -4.21, 15.18], [3.64, -6.31, 16.6], [3.65, -4.21, 19.85], [3.64, -6.31, 21.27], [5.46, -5.26, 22.69], [1.82, -3.15, 7.69], [-1.82, -11.57, 9.11], [-3.64, -10.52, 10.53], [-1.82, -11.57, 13.77], [-3.64, -10.52, 15.18], [1.82, -3.15, 16.6], [-3.64, -10.52, 19.83], [1.82, -3.15, 21.25], [3.64, -2.1, 22.69], [-5.46, -9.46, 7.69], [-3.64, -8.41, 9.11], [5.46, -13.67, 10.53], [-3.64, -8.41, 13.77], [5.46, -13.67, 15.18], [-5.46, -9.46, 16.6], [5.46, -13.66, 19.84], [-0.0, 0.0, 21.24], [-3.65, -8.42, 22.66], [7.29, -6.31, 7.69], [3.64, -14.72, 9.11], [1.82, -13.67, 10.53], [3.64, -14.72, 13.77], [1.82, -13.67, 15.18], [7.29, -6.31, 16.6], [1.82, -13.67, 19.85], [7.29, -6.31, 21.27], [9.11, -5.26, 22.69], [0.0, -12.62, 7.69], [1.82, -11.57, 9.11], [0.0, -10.52, 10.53], [1.82, -11.57, 13.77], [0.0, -10.52, 15.18], [0.0, -12.62, 16.6], [0.01, -10.52, 19.85], [5.46, -3.16, 21.27], [1.82, -11.57, 22.69], [8.04, -9.0, 42.05], [-3.25, -7.52, 42.71], [-2.64, -6.48, 40.57], [7.13, -10.59, 40.46], [7.85, -9.36, 38.45], [-3.32, -7.67, 38.49], [-2.63, -6.48, 36.45], [7.14, -10.58, 36.45], [7.84, -9.37, 34.44], [-3.33, -7.69, 34.44], [-2.63, -6.48, 32.42], [7.14, -10.58, 32.42], [7.85, -9.36, 30.43], [-3.32, -7.67, 30.39], [-2.64, -6.49, 28.32], [7.13, -10.59, 28.41], [8.04, -9.01, 26.81], [-3.24, -7.51, 26.17], [5.31, -13.73, 42.05], [-0.52, -2.79, 42.71], [0.09, -1.75, 40.57], [9.87, -5.85, 40.46], [5.11, -14.09, 38.45], [-0.59, -2.93, 38.49], [0.1, -1.75, 36.45], [9.87, -5.85, 36.45], [5.11, -14.11, 34.44], [-0.6, -2.96, 34.44], [0.1, -1.75, 32.42], [9.87, -5.85, 32.42], [5.11, -14.09, 30.42], [-0.59, -2.94, 30.39], [0.09, -1.76, 28.32], [9.87, -5.86, 28.4], [5.31, -13.74, 26.8], [-0.52, -2.81, 26.19], [0.76, -4.79, 42.05], [0.39, -9.63, 42.71], [1.0, -8.59, 40.57], [-0.15, -6.38, 40.46], [0.56, -5.15, 38.45], [0.32, -9.77, 38.49], [1.01, -8.59, 36.45], [-0.14, -6.38, 36.45], [0.55, -5.17, 34.44], [0.31, -9.8, 34.44], [1.01, -8.59, 32.42], [-0.14, -6.38, 32.42], [0.56, -5.16, 30.43], [0.32, -9.78, 30.39], [1.0, -8.6, 28.31], [-0.15, -6.39, 28.41], [0.76, -4.81, 26.81], [0.4, -9.64, 26.17], [-1.98, -9.52, 42.05], [3.13, -4.89, 42.71], [3.74, -3.86, 40.57], [2.58, -1.65, 40.46], [-2.17, -9.89, 38.45], [3.06, -5.04, 38.49], [3.74, -3.85, 36.45], [2.59, -1.64, 36.45], [-2.18, -9.9, 34.44], [3.04, -5.06, 34.44], [3.74, -3.85, 32.42], [2.59, -1.64, 32.42], [-2.17, -9.89, 30.42], [3.05, -5.04, 30.39], [3.74, -3.86, 28.31], [2.58, -1.65, 28.4], [-1.98, -9.53, 26.81], [3.14, -4.89, 26.17], [4.4, -6.89, 42.05], [4.04, -11.73, 42.71], [4.65, -10.69, 40.57], [3.49, -8.48, 40.46], [4.2, -7.26, 38.45], [3.97, -11.87, 38.49], [4.65, -10.69, 36.45], [3.5, -8.48, 36.45], [4.2, -7.27, 34.44], [3.95, -11.9, 34.44], [4.65, -10.69, 32.42], [3.5, -8.48, 32.42], [4.2, -7.26, 30.42], [3.96, -11.88, 30.39], [4.64, -10.7, 28.31], [3.5, -8.48, 28.4], [4.4, -6.91, 26.8], [4.03, -11.73, 26.17], [1.67, -11.63, 42.05], [6.77, -7.0, 42.71], [7.38, -5.96, 40.57], [6.22, -3.75, 40.46], [1.47, -11.99, 38.45], [6.7, -7.14, 38.49], [7.38, -5.96, 36.45], [6.23, -3.75, 36.45], [1.47, -12.0, 34.44], [6.69, -7.17, 34.44], [7.38, -5.96, 32.42], [6.23, -3.75, 32.42], [1.47, -11.99, 30.43], [6.7, -7.15, 30.39], [7.38, -5.97, 28.31], [6.22, -3.76, 28.41], [1.66, -11.65, 26.81], [6.78, -7.0, 26.16]], "largest_force_eV_per_A": 0.058}, "run_times": ["structure search with the learned potential PET-MAD and D3 (216 atoms): 347 s on 16 vCPUs (Intel Xeon).", "r²SCAN+rVV10 potentials and edges of a bulk crystal in our DFT code, 2 runs (2 to 6 atoms): 4 to 11 s each on 16 vCPUs (AMD EPYC, Intel Xeon).", "HSE06 band edges of a bulk crystal in our DFT code, 2 runs (2 to 6 atoms): 6 to 20 s each on 16 vCPUs (AMD EPYC, Intel Xeon).", "r²SCAN+rVV10 relaxation of a slab in our DFT code, 3 runs (108 to 216 atoms): 21 to 924 s each on 16 vCPUs (AMD EPYC).", "r²SCAN+rVV10 single point of a slab in our DFT code, 3 runs (108 to 216 atoms): 17 to 531 s each on 16 vCPUs (AMD EPYC, Intel Xeon)."]}